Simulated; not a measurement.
{"title": "Diffusion of In through WC, as an interstitial", "series": ["Guests in WC, between the sites", "In in conducting carbides, between the sites"], "method": "Plane-wave PAW DFT in our DFT code, in a neutral periodic cell of the ideal crystal, of fixed size, at 0 K, with no zero-point energy or spin–orbit coupling. The learned potential PET-OMat-S 1.0 proposed starting structures, and gives none of the values. r²SCAN relaxed them with quicker settings: a 2×2×2 k-mesh, a smearing of 0.2 eV, coarser grids, larger cores for a host's late metals, and plane waves that fade out around 390 eV. r²SCAN's energies are single points at those structures, on a 6×6×6 mesh (interpolated from a coarser one) with that cutoff at 390 eV and a search for lower electronic and magnetic states, and are extrapolated from a smearing of 0.1 eV to none. PBEsol, RPBE and optB86b-vdW gave single points on the coarse mesh, with spin only where r²SCAN has moments and with those structures stretched to each one's own lattice, and take r²SCAN's correction for the mesh.", "search": "The potential found 16 forms and tried 126 paths between them. r²SCAN then made 38 relaxations, screened the saddles that could matter by single points, and made 31 climbing-image elastic bands, from bent starts. No saddle's vibrations were calculated. The search lets the guest push out a host atom that stays near, but adds no other defect to the ideal crystal. This is diffusion through the perfect lattice, while in a real film grain boundaries are often much faster.", "definitions": "The migration barrier is the highest saddle of the lowest path found on which the guest can travel without end, over the defect's lowest form. The highest saddle over the guest's own element is the solution energy plus the barrier. The guest comes from body-centred tetragonal In. The host's formation energy takes its carbon from diamond. A relaxation volume is by how much the defect would swell the crystal at a fixed shape (which the bulk modulus also assumes), and directions are on the conventional cell's three axes.", "known_errors": "Interstitials' barriers in compounds haven't been checked against measurements. In tests, a final mesh 1.6 times as dense moved 9 barriers by 0.01 eV on average (0.4% of their size, and 0.03 eV at most), and 21 vacancies' formation energies by 0.03 eV on average (1.4% of their size, and 0.13 eV at most). Cells of twice the size moved 14 barriers by 0.09 eV on average (3.0% of their size, and 0.39 eV at most), and 12 vacancies' formation energies by 0.07 eV on average (2.3% of their size, and 0.29 eV at most). VASP in our DFT code's place moved 7 barriers by 0.01 eV on average (0.3% of their size, and 0.02 eV at most), and 4 vacancies' formation energies by 0.01 eV on average (0.3% of their size, and 0.02 eV at most). The search can miss a lower path or form. Of 53 routes that a test searched again, twice as hard and with other potentials, 4 ended with a saddle or a resting form over 0.1 eV lower, and 2 with one that much higher, by up to 23% of the barrier. ", "host": {"name": "WC", "structure": "WC type", "space_group": "P-6m2 (187)", "r²SCAN lattice constants, Å": [2.913, 2.913, 2.836], "r²SCAN bulk modulus, GPa": 404, "supercell": "128 sites, at least 11.34 Å from their images", "formation energy, eV per atom": {"r²SCAN": -0.23, "PBEsol": -0.25, "RPBE": -0.2, "optB86b-vdW": -0.25}, "r²SCAN mean Bader charges, e": {"W": 1.49, "C": -1.49}, "r²SCAN chemical potentials, in eV from the pure elements'": {"W-rich": {"W": 0.0, "C": -0.46}, "C-rich": {"W": -0.46, "C": 0.0}}}, "values": {"migration barrier, eV": {"r²SCAN": 1.59, "PBEsol": 1.71, "RPBE": 1.52, "optB86b-vdW": 1.61}, "solution energy, eV": {"r²SCAN": 14.68, "PBEsol": 14.14, "RPBE": 14.35, "optB86b-vdW": 14.24}, "highest saddle over the guest's own element, eV": {"r²SCAN": 16.27, "PBEsol": 15.85, "RPBE": 15.88, "optB86b-vdW": 15.85}, "directions": "That barrier is for travel within the (0 0 1) plane or any equivalent. No way in all three dimensions was established.", "with the guest never resting on a host atom's site": {"lowest such form over the lowest of all, eV": {"r²SCAN": 1.16, "PBEsol": 1.58, "RPBE": 1.31, "optB86b-vdW": 1.39}, "migration barrier from that form, eV": {"r²SCAN": 3.13, "PBEsol": 3.25, "RPBE": 2.94, "optB86b-vdW": 3.09}}, "agreement": "r²SCAN, PBEsol, RPBE and optB86b-vdW put the migration barrier from 1.52 to 1.71 eV, a spread of 12% of r²SCAN's value."}, "rates": {"about": "Each is log₁₀ of a rate in s⁻¹, as ν exp(−E/kT) with that functional's energy. ν is 4.8 THz, the frequency in a sine-shaped well of the limiting hop's r²SCAN height, length and mass. That leaves out the entropy and the number of equivalent hops, which can add two or more decades, and an error of 0.1 eV is 0.75 decades at 400 °C.", "one interstitial's passages over the highest saddle": {"100 °C": {"r²SCAN": -8.9, "PBEsol": -10.4, "RPBE": -7.9, "optB86b-vdW": -9.1}, "400 °C": {"r²SCAN": 0.7, "PBEsol": -0.1, "RPBE": 1.3, "optB86b-vdW": 0.6}, "800 °C": {"r²SCAN": 5.2, "PBEsol": 4.6, "RPBE": 5.5, "optB86b-vdW": 5.1}}}, "the lowest form, in r²SCAN": {"form": "The guest is on a site of C, 0.2 Å from its centre. An atom of C (2.1 Å from the guest) lies off the sites, 1.59 Å from an atom of C.", "guest's nearest atoms' distances, Å": {"C": [2.07], "W": [2.34, 2.34, 2.48, 2.48, 2.48, 2.48]}, "guest's Bader charge, e": 0.1, "guest's Bader volume, Å³": 12.3, "guest's moment, μB": 0.0, "relaxation volume, Å³": 22.0, "atoms around the guest (x y z from it, Å)": "C 1.80 -1.04 0.00; W -1.49 0.86 -1.59; W -1.49 0.86 1.59; W 1.75 0.83 -1.54; W 1.75 0.83 1.54; W 0.16 -1.93 -1.54; W 0.16 -1.93 1.54; C -2.80 -0.07 0.00; C -1.34 2.46 0.00; C 0.17 -0.10 -2.86; C 0.17 -0.10 2.86; C 1.65 2.42 0.00; C -1.27 -2.64 0.00; C 1.67 -2.62 0.00; C 3.11 -0.14 0.00"}, "the highest saddle, in r²SCAN": {"on a hop in which": "an atom of C moves 1.74 Å and the guest moves 1.59 Å", "guest's nearest atoms' distances, Å": {"C": [2.09, 2.13, 2.19], "W": [2.34, 2.34, 2.41, 2.41, 2.68, 2.68]}, "guest's Bader charge, e": 0.3, "guest's Bader volume, Å³": 11.8, "guest's moment, μB": 0.0, "relaxation volume, Å³": 23.9, "atoms around the guest (x y z from it, Å)": "C -1.20 -1.72 0.00; C 1.54 1.47 0.00; C -1.66 1.43 0.00; W 1.67 -0.30 -1.61; W 1.67 -0.30 1.61; W -1.80 -0.34 -1.57; W -1.80 -0.34 1.57; W -0.08 2.25 -1.45; W -0.08 2.25 1.45; C -0.08 -1.17 -2.85; C -0.08 -1.17 2.85; C 2.91 -1.16 0.00; W -0.10 -2.86 -1.44; W -0.10 -2.86 1.44; C -3.13 -1.19 0.00; C 1.41 1.40 -2.87; C 1.41 1.40 2.87"}, "path": {"about": "Energies here are r²SCAN's with the quicker settings, over form A, which is the lowest with the final ones. These hops can be repeated without end, and each round advances the guest by 2.52 Å along [1 2 0] on average.", "forms": {"A": {"energy, eV": 0.0, "form": "The guest is on a site of C, 0.2 Å from its centre. An atom of C (2.1 Å from the guest) lies off the sites, 1.59 Å from an atom of C."}, "B": {"energy, eV": 1.14, "form": "The guest lies off the sites, 1.68 Å from the nearest."}}, "hops": [{"from": "A", "to": "B", "in which": "an atom of C moves 1.74 Å and the guest moves 1.59 Å", "top, eV": 1.58}, {"from": "B", "to": "A", "in which": "an atom of C moves 1.74 Å and the guest moves 1.59 Å", "top, eV": 1.58}]}, "run_times": ["r²SCAN relaxation of the perfect supercell, in our DFT code (128 atoms): 47 s on 16 vCPUs (AMD EPYC).", "r²SCAN single points at the full cutoff, on the fine mesh with a search for lower electronic states, and on the coarse mesh, in our DFT code (128 atoms): 577 s on 16 vCPUs (AMD EPYC).", "single points in PBEsol, RPBE, optB86b-vdW, in our DFT code (128 atoms): 96 s on 8 vCPUs (AMD EPYC).", "relaxations of a reference crystal or molecule in each functional, in our DFT code, 8 runs (1 to 8 atoms): 4 to 25 s each on 8 vCPUs (AMD EPYC).", "a search for forms and paths with the learned potential PET-OMat-S 1.0, which only proposes structures (129 atoms): 6,350 s on 8 vCPUs (AMD EPYC).", "a stretch of the search for the lowest path, which is many r²SCAN relaxations and elastic bands, in our DFT code (129 atoms): 909 s on one H100.", "r²SCAN single points at the full cutoff, on the fine mesh with a search for lower electronic states, and on the coarse mesh, in our DFT code, 4 runs (129 atoms): 30 to 33 s each on one H100.", "single points in PBEsol, RPBE, optB86b-vdW, in our DFT code (129 atoms): 21 s on one H100."]}